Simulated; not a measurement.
{"formula": "Fr3TlO2", "space_group": "P2_1/m", "property": "relaxed structure and formation energy", "method": {"name": "r²SCAN+rVV10", "program": "dft", "known_error": "On layered crystals in our tests, it missed measured formation enthalpies by 0.08 eV per atom and volumes by 1.9% on average."}, "notes": ["DFT took every step of the relaxation. No distortion of lower symmetry was looked for, except any that an order of spins or orbitals brings, so the crystal may be unstable against one.", "The values with spin–orbit coupling rest on a further run, with no atom moved. All the others leave it out.", "The hull is built from a list of measured and predicted phases of these elements, in the same method. Most of those were relaxed by a learned potential and then loosely by DFT, which in a few left the potential's cell as it was.", "A label such as Fr1 counts that element's sites, in the structure's order.", "The formation energy is relative to bcc Fr (a calculated form, as the solid has never been made), hcp Tl and O₂ molecules.", "Nearly all the compounds of Fr from which the hull is built are copies of like elements' compounds, so a missing competing phase is likelier than usual.", "Francium has no stable isotope, so this crystal is radioactive.", "The gap in r²SCAN+rVV10 is typically 20 to 30% too narrow, by our tests."], "caution": "Some of these results are doubtful; see the notes after them.", "structure": {"cell": {"a": 7.019, "b": 4.22, "c": 13.464, "beta": 94.42}, "sites": [["Fr", "2e", 0.1521, 0.25, 0.2556], ["Fr", "2e", 0.7544, 0.25, 0.4812], ["Fr", "2e", 0.7558, 0.25, 0.9982], ["Tl", "2e", 0.2923, 0.25, 0.7601], ["O", "2e", 0.075, 0.25, 0.6302], ["O", "2e", 0.0778, 0.25, 0.873]], "relaxed_in": "r²SCAN+rVV10", "before_relaxation": {"source": "a guess, made by putting other elements into another crystal's structure, with its cell estimated from like compounds, by learned potentials and a fit to DFT's volumes", "space_group": "P-1", "cell": {"a": 4.396, "b": 7.199, "c": 13.466, "alpha": 98.91, "beta": 95.04, "gamma": 94.13}, "sites": [["Fr", "2i", 0.1622, 0.0106, 0.249], ["Fr", "2i", 0.241, 0.7599, 0.5017], ["Fr", "2i", 0.2465, 0.7211, 0.9843], ["Tl", "2i", 0.3571, 0.419, 0.7384], ["O", "2i", 0.2305, 0.3054, 0.8793], ["O", "2i", 0.2907, 0.1374, 0.6287]]}}, "values": {"formation_energy_eV_per_atom": -1.129, "energy_above_hull_meV_per_atom": 0, "band_gap_eV": 1.13, "gap_is_direct": false, "least_direct_gap_eV": 1.14, "density_g_per_cm3": 7.56, "volume_Å3_per_atom": 33.14, "magnetic_order": "none", "formation_energy_with_spin_orbit_eV_per_atom": -1.135, "band_gap_with_spin_orbit_eV": 1.14, "least_direct_gap_with_spin_orbit_eV": 1.14, "dimensions_of_bonding": 2, "is_polar": false, "nearest_neighbours_Å": {"Tl–O": 2.22, "Fr–O": 2.9}, "neighbours": {"Fr1": "4 O (2 at 3.10 and 2 at 3.12 Å) [FrO₄, all to one side, with angles of 63, 85, 86 and 118°]", "Fr2": "3 O at 2.90 Å [FrO₃, with angles of 92 and 93°]", "Fr3": "3 O at 2.92 Å [FrO₃, with angles of 93°]", "Tl": "2 O at 2.22 and 2.23 Å (94° apart)", "O1": "1 Tl at 2.23 Å and 5 Fr (3 at 2.90 and 2 at 3.12 Å) [OTlFr₅ octahedron, uneven bonds, angles 85 to 97°]", "O2": "1 Tl at 2.22 Å and 5 Fr (3 at 2.92 and 2 at 3.10 Å) [OTlFr₅ octahedron, angles 86 to 98°]"}, "shortest_distances_of_other_pairs_Å": {"Fr–Tl": 3.76}, "lowest_mixture_of_other_formulas": [{"formula": "Fr2O", "space_group": "R-3m", "share_of_atoms": 0.5, "formation_energy_eV_per_atom": -1.147, "structure_is_by_analogy": true}, {"formula": "FrTlO", "space_group": "C2/m", "share_of_atoms": 0.5, "formation_energy_eV_per_atom": -1.078, "structure_is_by_analogy": true}], "energy_above_that_mixture_meV_per_atom": -16}, "notes_on_the_results": {"notes": ["The crystal's relaxation began in space group P-1 with 12 atoms in the primitive cell, and ended within 0.03 Å of the higher symmetry of space group P2_1/m.", "The strongest bonds, judged by their lengths, form layers, and the shortest contact between those is Fr–Fr at 4.17 Å.", "Started from a learned potential's guess instead, DFT relaxes the crystal into another form, which isn't clearly lower.", "Another structure of this formula, one built by analogy with a form of Cs₃TlO₂, in space group P-1, lies 20 meV per atom above the crystal.", "No moments survive from a start with parallel spins.", "The band gap is indirect, from a point near k = (0, 0.47, 0.08) to the zone-boundary point k = (0, 0.5, 0.5). At their nearest, the two edges' k-points lie 0.20 Å⁻¹ apart. The least direct gap lies at the zone-boundary point k = (0, 0.5, 0.5). Here k is in the reciprocal axes of the conventional cell."]}, "run_times": {"relaxation_and_ground_state": ["The learned potential PET-MAD, first guess at the structure, which DFT may not use (12 atoms): 10 s on 4 vCPUs (AMD EPYC).", "r²SCAN+rVV10 single point, 3 runs (12 atoms): from 35 s (120 k-points) to 61 s (30 k-points, spin-polarised) on 16 vCPUs (Intel Xeon), summing to 2.6 min.", "r²SCAN+rVV10 single point (12 atoms, 18 k-points): 59 s on 4 vCPUs (Intel Xeon).", "r²SCAN+rVV10 relaxation, 6 runs (12 atoms): from 16 s (30 k-points, 2 steps) to 10 min (30 k-points, 39 steps) on 16 vCPUs, summing to 21 min.", "r²SCAN+rVV10 single point with band energies, 3 runs (12 atoms, 24 k-points): from 26 s (bands at 15 k-points) to 42 s (bands at 94 k-points) on 16 vCPUs (Intel Xeon), summing to 95 s.", "r²SCAN+rVV10 single point with band energies (12 atoms, 24 k-points, bands at 8 k-points): 77 s on 4 vCPUs (Intel Xeon).", "r²SCAN+rVV10+SOC single point with band energies (12 atoms, 18 k-points, bands at 15 k-points): 1.8 min on 16 vCPUs (Intel Xeon).", "Together these used 7.5 vCPU-hours."]}}